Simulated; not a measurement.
{"film": "amorphous In–Ga–Zn oxide (In:Ga:Zn = 1:3:2)", "defect": "an added O₂ molecule", "method": "Plane-wave PAW DFT in our DFT code, at the one k-point (¼, ¼, ¼) and at the film's own fixed lattice. r²SCAN found the structures, with the middle of a smooth cutoff at 330 eV in the searches and then at 540 eV. HSE06, DD-PBE0 and HISS are single points at those structures, at 510 eV. DD-PBE0 has 1/ε∞ = 0.294 of exact exchange, by the film's calculated ε∞, and HISS is a double range-separated hybrid. An even number of electrons was relaxed without spin, and then tested for a lower magnetic state in r²SCAN, but not in the hybrids. \"HSE06, relaxed\" is no single point, but has each structure converged again in HSE06. At each charge DFT relaxed starting structures about the site. Where a first round of those gave a form of the wanted sort, with an even number of electrons, a learned potential proposed more. The lowest form of that sort was taken, which needn't be the lowest in the cell. Where hops were searched, it then settled, step by step, into any lower minimum that it reaches with its charge kept, either over less than 0.2 eV or, if that minimum is no hop away, by a way no higher than its lowest hop. The film wasn't annealed about it. The two added O stay bonded: as a molecule at 0, a superoxide at −1 and a peroxide at −2. Unlike other even forms, the molecule was relaxed with spin, as a triplet, and has to keep at least 1.4 of its spin of 2 on its own atoms. Two separate added O may lie lower, and so may the charge −4, as two oxide ions. The first starts lay within about 3.5 Å of the chosen O, and were followed wherever they relaxed to. No dispersion correction was added, which would lower a molecule's energy in the film. Its turning and rattling are treated as harmonic vibrations, which is crude in a wide void. A hop moves the defect by over 1.5 Å, or changes which anions are bonded to each other. It keeps its charge all the way, and in r²SCAN has a barrier back of at least 0.15 eV. Ways on which the charge leaves for a band weren't aimed at, and don't count. A hop may only cross the void that it's in, and leaving that can take several times as much, so the lowest doesn't show how mobile it is. It starts beside its cell's widest void, so the barriers to leaving that are probably higher than those between narrower places. Only the triplet's moves to other voids were aimed at, and at most sites only to those in which the molecule has at least 1.6 of its spin. That shuts out narrow voids, and any where it shares its spin with the film's O. A way counts if it keeps 1.4 at every minimum, though it may have less at a saddle. Splitting, or bonding to the film's O as a singlet, may be easier. A hop's barrier is r²SCAN's highest saddle over the start, with no zero-point energy or correction for images. Where it has several, those within 0.1 eV of that one were tested too, and some lower ones, as where its prefactor is large. Its rate adds the waiting time over any of them that lengthens the wait by a quarter or more in some method. An untested one may still be the slowest. A rate is along that one way, and counts no time in any minimum but the start. A hop's end may fall further. A single hop may be undone, so these aren't the activation energies of diffusion. Rates are from harmonic transition-state theory with quantum modes and no thermal expansion, times Skodje and Truhlar's tunnelling factor for a parabolic barrier. A prefactor is one saddle's rate divided by exp(−barrier/kT), so it includes the zero-point energy, which the barrier leaves out. Every method's rate has r²SCAN's prefactor, in which any other mode within 15 cm⁻¹ of zero counts as 15. A hop is a site's lowest of its sort in r²SCAN, even where the defect would sooner ionise. A site has no value where none of that sort was converged, and may have none where its search suggests a lower one, so those that have one needn't be typical. Nor has it one in a method in which the hop is shallow, with a filled level at its start or a counted saddle over the conduction edge or within 0.3 eV of it. Of a site's hops that end with the same sort of bonds among anions, only the lowest counts, and none does where a lower way was left unjoined. Two sites that lead to one form and hop count once. Each quantity is over the sites that have it in all the methods shown, if there are at least four, and a method that lacks over a fifth of its sites isn't shown. Any groups are by the metals about the defect's anion at the start.", "film's_making": "The film is modelled by 8 cubic, periodic and stoichiometric cells of 168 atoms, with no surface and no hydrogen of their own. A learned potential cooled each from a melt, at 10 K/ps from 1,900 to 700 K, at no pressure. r²SCAN relaxed the cells to zero pressure, though a cube keeps a shear stress of about 1 GPa, and aged them: it put a vacancy (neutral, and +2) or a proton at each O, or a hydride beside each metal atom, relaxed, undid that and relaxed again, and kept any form that was over 0.04 eV lower with no O–O or metal–metal bond. A wider search can still find lower ones. A sputtered or ALD film isn't made so, and its structure may differ.", "known_errors": {"hops": "At 14 sites of seven such defects in two compositions, r²SCAN's search was repeated with about twice the starts and paths. Two, of F and Cl in an O's place, found lower starts and hadn't ended. Of the others' 14 lowest barriers, eight stayed within 0.05 eV, and six fell, by 3 to 23%, so a lower hop is often missed. Converged again in cells four times as large, in r²SCAN at the lower cutoff, 13 barriers moved by 0.06 eV (root mean square; 4% of their mean), and one of them by about 20%. Another, which moves 26 atoms, didn't converge there. At the same structures, 94 r²SCAN barriers, none of them O₂'s, differed in VASP by 0.05 eV (root mean square; 4% of their mean), and the oxide ion's by 9%. Against the RPA at the same structures, 131 barriers of F, Cl, N₂ and the oxide ion differed by 8% in r²SCAN, 4% in HSE06, 5% in DD-PBE0 and 14% in HISS (root mean squares, over their mean of 1.3 eV). These defects' prefactors weren't tested, and nor was the harmonic approximation."}, "lab_check": {"hops": "We know of no measured barrier or rate that is surely this defect's, so these values are unchecked."}, "density_g/cm³": 5.48, "sites": "8 in 8 cells, each an O that was chosen beside its cell's widest void", "sites_at_which_a_hop_was_found,_by_charge": {"0": 7}, "the barrier of the lowest hop found at charge 0 (O₂ moves to another place), in eV": {"sites": 6, "mean": {"r²SCAN": 1.8, "HSE06": 1.9, "DD-PBE0": 1.92, "HISS": 1.96, "HSE06, relaxed": 1.88}, "standard_deviation": {"r²SCAN": 0.99, "HSE06": 1.12, "DD-PBE0": 1.14, "HISS": 1.17, "HSE06, relaxed": 1.07}, "least": {"r²SCAN": 0.21, "HSE06": 0.18, "DD-PBE0": 0.18, "HISS": 0.2, "HSE06, relaxed": 0.19}, "most": {"r²SCAN": 3.31, "HSE06": 3.67, "DD-PBE0": 3.72, "HISS": 3.83, "HSE06, relaxed": 3.52}, "note": "Those that have it needn't be typical. At 6 of them, in some method and with electrons at the conduction edge, the defect may sooner change its charge."}, "log10 of the rate per second of the lowest hop found at charge 0 (O₂ moves to another place), at 100 °C": {"sites": 6, "mean": {"r²SCAN": -12.2, "HSE06": -13.7, "DD-PBE0": -13.8, "HISS": -14.5, "HSE06, relaxed": -13.3}, "standard_deviation": {"r²SCAN": 13.5, "HSE06": 15.3, "DD-PBE0": 15.5, "HISS": 15.9, "HSE06, relaxed": 14.6}}, "log10 of the rate per second of the lowest hop found at charge 0 (O₂ moves to another place), at 250 °C": {"sites": 6, "mean": {"r²SCAN": -5.2, "HSE06": -6.3, "DD-PBE0": -6.4, "HISS": -6.8, "HSE06, relaxed": -6.0}, "standard_deviation": {"r²SCAN": 9.7, "HSE06": 10.9, "DD-PBE0": 11.1, "HISS": 11.3, "HSE06, relaxed": 10.5}}, "log10 of the rate per second of the lowest hop found at charge 0 (O₂ moves to another place), at 400 °C": {"sites": 6, "mean": {"r²SCAN": -1.4, "HSE06": -2.2, "DD-PBE0": -2.3, "HISS": -2.6, "HSE06, relaxed": -2.0}, "standard_deviation": {"r²SCAN": 7.5, "HSE06": 8.5, "DD-PBE0": 8.6, "HISS": 8.8, "HSE06, relaxed": 8.2}}}